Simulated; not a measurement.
{"series": "Wet etching by HF₂⁻, with 3 further water molecules: Si–H, with OH or F on the centre", "what_changes": "the number of F groups on the centre", "about": "These values are gathered from the members' own records, and the series may have further members that aren't given here. A pair of members is compared in the methods that have both. The methods disagree on it if two put it in opposite orders, each by more than any stated margin, and it's otherwise too close to tell if one is within that margin. Signs are counted likewise. A percentage is null where the mean size is within the margin. Agreement between methods doesn't show that they're right.", "quantities": [{"quantity": "the free-energy barrier at 25 °C, in kJ/mol, as the largest rise from the separate reactants, their complex or an intermediate", "methods_and_checks": ["Each cluster is a free molecule, whose name gives the bond that breaks after a dash, or as atoms 1 and 2 of its SMILES, and one step's rate isn't a film's etch rate. The functionals' values are def2-TZVPD single points by PySCF 2.15.1, in SMD water unless another continuum is named, on B3LYP-D4's structures, which a learned potential proposed, and with B3LYP-D4's vibrations. Any CCSD(T) is Psi4 1.11's DLPNO, with MP2's correction to the basis limit and ωB97M-V's solvation. The separate reactants are the cluster alone, and the etchant with its waters, each at 1 mol/L but for water, which is pure. Every method's barrier is along the path whose top is the lowest found by ωB97M-V, though it may start from a minimum beside that path, and every method's highest free energy is on that same path, which needn't be the lowest by the other methods. These calculations missed their check against measurements. ωB97M-V's barriers are 13 kJ/mol (17%) off on average for molecules in water, and order 49 of 53 clearly different pairs rightly, but its differences are about as far off as the measured ones are large. Against films' etch rates it's 27 kJ/mol (30%) off for Si, Ge and their compounds, and 44 (54%) too low for metals' oxides. It orders only 24 of 35 clear pairs of films rightly, and wrongly makes nitride faster than silica in dilute HF, and Ge slower than Si in H₂O₂."], "members": [{"member": "Si(OH)₃–H", "note": "Associative.", "ωB97M-V": 65.9, "PBE0-D3(BJ)": 60.8, "r²SCAN-D4": 43.4, "LC-ωPBE-D3(BJ)": 73.7, "CCSD(T)": 73.6, "ωB97M-V in C-PCM": 61.8}, {"member": "Si(OH)₂F–H", "note": "Associative.", "ωB97M-V": 64.0, "PBE0-D3(BJ)": 58.4, "r²SCAN-D4": 38.8, "LC-ωPBE-D3(BJ)": 73.7, "CCSD(T)": 71.7, "ωB97M-V in C-PCM": 59.8}, {"member": "Si(OH)F₂–H", "note": "Associative.", "ωB97M-V": 57.7, "PBE0-D3(BJ)": 46.8, "r²SCAN-D4": 39.6, "LC-ωPBE-D3(BJ)": 56.3, "CCSD(T)": 61.5, "ωB97M-V in C-PCM": 57.4}, {"member": "SiF₃–H", "note": "Associative. Its record lists a doubt.", "ωB97M-V": 39.4, "PBE0-D3(BJ)": 38.9, "r²SCAN-D4": 32.8, "LC-ωPBE-D3(BJ)": 42.7, "CCSD(T)": 44.5, "ωB97M-V in C-PCM": 39.6}], "agreement": {"margin": 4.0, "all methods": {"on_each_member's_sign": {"agree": 4, "disagree": 0}, "on_each_pair's_order": {"agree": 3, "disagree": 0, "too_close_to_tell": 3}}, "PBE0-D3(BJ) against ωB97M-V": {"on_each_member's_sign": {"agree": 4, "disagree": 0}, "on_each_pair's_order": {"agree": 5, "disagree": 0, "too_close_to_tell": 1}, "mean_difference": -5.53, "mean_absolute_difference_as_percent_of_the_mean_size": 9.7, "mean_absolute_difference_in_changes_between_members_as_percent_of_their_mean_size": 36.9}, "r²SCAN-D4 against ωB97M-V": {"on_each_member's_sign": {"agree": 4, "disagree": 0}, "on_each_pair's_order": {"agree": 3, "disagree": 0, "too_close_to_tell": 3}, "mean_difference": -18.1, "mean_absolute_difference_as_percent_of_the_mean_size": 31.9, "mean_absolute_difference_in_changes_between_members_as_percent_of_their_mean_size": 70.2}, "LC-ωPBE-D3(BJ) against ωB97M-V": {"on_each_member's_sign": {"agree": 4, "disagree": 0}, "on_each_pair's_order": {"agree": 5, "disagree": 0, "too_close_to_tell": 1}, "mean_difference": 4.85, "mean_absolute_difference_as_percent_of_the_mean_size": 9.8, "mean_absolute_difference_in_changes_between_members_as_percent_of_their_mean_size": 44.1}, "CCSD(T) against ωB97M-V": {"on_each_member's_sign": {"agree": 4, "disagree": 0}, "on_each_pair's_order": {"agree": 5, "disagree": 0, "too_close_to_tell": 1}, "mean_difference": 6.07, "mean_absolute_difference_as_percent_of_the_mean_size": 10.7, "mean_absolute_difference_in_changes_between_members_as_percent_of_their_mean_size": 16.7}, "ωB97M-V in C-PCM against ωB97M-V": {"on_each_member's_sign": {"agree": 4, "disagree": 0}, "on_each_pair's_order": {"agree": 4, "disagree": 0, "too_close_to_tell": 2}, "mean_difference": -2.1, "mean_absolute_difference_as_percent_of_the_mean_size": 3.9, "mean_absolute_difference_in_changes_between_members_as_percent_of_their_mean_size": 19.8}}}, {"quantity": "the path's highest free energy above the separate reactants at 25 °C, in kJ/mol", "methods_and_checks": ["Each cluster is a free molecule, whose name gives the bond that breaks after a dash, or as atoms 1 and 2 of its SMILES, and one step's rate isn't a film's etch rate. The functionals' values are def2-TZVPD single points by PySCF 2.15.1, in SMD water unless another continuum is named, on B3LYP-D4's structures, which a learned potential proposed, and with B3LYP-D4's vibrations. Any CCSD(T) is Psi4 1.11's DLPNO, with MP2's correction to the basis limit and ωB97M-V's solvation. The separate reactants are the cluster alone, and the etchant with its waters, each at 1 mol/L but for water, which is pure. Every method's barrier is along the path whose top is the lowest found by ωB97M-V, though it may start from a minimum beside that path, and every method's highest free energy is on that same path, which needn't be the lowest by the other methods. These calculations missed their check against measurements. ωB97M-V's barriers are 13 kJ/mol (17%) off on average for molecules in water, and order 49 of 53 clearly different pairs rightly, but its differences are about as far off as the measured ones are large. Against films' etch rates it's 27 kJ/mol (30%) off for Si, Ge and their compounds, and 44 (54%) too low for metals' oxides. It orders only 24 of 35 clear pairs of films rightly, and wrongly makes nitride faster than silica in dilute HF, and Ge slower than Si in H₂O₂."], "members": [{"member": "Si(OH)₃–H", "ωB97M-V": 65.9, "PBE0-D3(BJ)": 60.8, "r²SCAN-D4": 43.4, "LC-ωPBE-D3(BJ)": 73.7, "CCSD(T)": 73.6, "ωB97M-V in C-PCM": 61.8}, {"member": "Si(OH)₂F–H", "ωB97M-V": 64.0, "PBE0-D3(BJ)": 58.4, "r²SCAN-D4": 38.8, "LC-ωPBE-D3(BJ)": 73.7, "CCSD(T)": 71.7, "ωB97M-V in C-PCM": 59.8}, {"member": "Si(OH)F₂–H", "ωB97M-V": 49.3, "PBE0-D3(BJ)": 46.8, "r²SCAN-D4": 26.8, "LC-ωPBE-D3(BJ)": 56.3, "CCSD(T)": 61.1, "ωB97M-V in C-PCM": 48.0}, {"member": "SiF₃–H", "ωB97M-V": 39.4, "PBE0-D3(BJ)": 38.9, "r²SCAN-D4": 32.8, "LC-ωPBE-D3(BJ)": 42.7, "CCSD(T)": 44.5, "ωB97M-V in C-PCM": 39.6}], "agreement": {"margin": 4.0, "all methods": {"on_each_member's_sign": {"agree": 4, "disagree": 0}, "on_each_pair's_order": {"agree": 4, "disagree": 1, "too_close_to_tell": 1}}, "PBE0-D3(BJ) against ωB97M-V": {"on_each_member's_sign": {"agree": 4, "disagree": 0}, "on_each_pair's_order": {"agree": 5, "disagree": 0, "too_close_to_tell": 1}, "mean_difference": -3.43, "mean_absolute_difference_as_percent_of_the_mean_size": 6.3, "mean_absolute_difference_in_changes_between_members_as_percent_of_their_mean_size": 19.0}, "r²SCAN-D4 against ωB97M-V": {"on_each_member's_sign": {"agree": 4, "disagree": 0}, "on_each_pair's_order": {"agree": 4, "disagree": 1, "too_close_to_tell": 1}, "mean_difference": -19.2, "mean_absolute_difference_as_percent_of_the_mean_size": 35.1, "mean_absolute_difference_in_changes_between_members_as_percent_of_their_mean_size": 59.2}, "LC-ωPBE-D3(BJ) against ωB97M-V": {"on_each_member's_sign": {"agree": 4, "disagree": 0}, "on_each_pair's_order": {"agree": 5, "disagree": 0, "too_close_to_tell": 1}, "mean_difference": 6.95, "mean_absolute_difference_as_percent_of_the_mean_size": 12.7, "mean_absolute_difference_in_changes_between_members_as_percent_of_their_mean_size": 21.2}, "CCSD(T) against ωB97M-V": {"on_each_member's_sign": {"agree": 4, "disagree": 0}, "on_each_pair's_order": {"agree": 5, "disagree": 0, "too_close_to_tell": 1}, "mean_difference": 8.07, "mean_absolute_difference_as_percent_of_the_mean_size": 14.8, "mean_absolute_difference_in_changes_between_members_as_percent_of_their_mean_size": 21.3}, "ωB97M-V in C-PCM against ωB97M-V": {"on_each_member's_sign": {"agree": 4, "disagree": 0}, "on_each_pair's_order": {"agree": 5, "disagree": 0, "too_close_to_tell": 1}, "mean_difference": -2.35, "mean_absolute_difference_as_percent_of_the_mean_size": 4.5, "mean_absolute_difference_in_changes_between_members_as_percent_of_their_mean_size": 17.0}}}]}